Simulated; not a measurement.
{"material": "R-3m As(0001) on P-3c1 Mg₄Nb₂O₉(0001)", "family": "metals on semiconductors and insulators", "design": {"substrate": "Mg4Nb2O9", "film": "As", "fit": 1}, "method": "One abrupt interface between two stoichiometric slabs in vacuum, at 0 K, with the film strained to the substrate. Indices are on the axes of each space group's standard setting. Each crystal was relaxed beforehand in r²SCAN+rVV10 in VASP. The learned potential PET-MAD ranked its faces and endings, and with D3 chose the arrangement, and but for magnetic metals and some other magnets set the film's thinning and inner displacements and each slab's far face, which DFT holds as they are. r²SCAN+rVV10 in our DFT code (PAW, 480 eV, dipole correction) relaxed up to 6 Å on each side of the interface, and the same atoms of each slab alone, for up to three pairs of endings. The values are those of the pair with the highest work of separation less the cost of its two cuts, which is the potential's less what the bare slabs gain in DFT. Band edges are those of the unstrained bulk crystals in HSE06, plus any spin–orbit shift from r²SCAN in VASP, lined up by the atoms' potentials in each slab's middle, and followed to the interface along any field there.", "check_against_measurements": {"summary": "The barriers were compared with published measurements on 249 pairs, whatever face was measured and with a pair's two barriers related by its measured gap, and were 0.45 eV off for electrons and 0.53 for holes (root mean square), with the largest misses on wide gaps. Their differences between two substrates under one metal beat predicting none, though for electrons only narrowly without the gaps of over 5 eV, but those between two metals on one substrate didn't: they were 0.44 eV off against 0.38, though 70% of those measured at 0.2 eV or more had the right sign. The works were compared with those of 62 pairs, mostly from liquid drops on ceramics or glass and then raised by 28% (the median by which the solid metals' calculated surface energies exceed their liquids' measured surface tensions), and were 0.76 J/m² too high on average, most of all on nitrides, SiC and diamond, and their differences were worse than predicting none (1.04 against 0.54 J/m²). The dipole is unchecked. Where two metals' barriers were calculated to differ by 0.65 eV or more, the measured difference was typically a third of that, so a ranking of metals is the calculation's, and may not hold in real contacts. The 25 electron barriers that were calculated at 0.6 eV or less, with 1.5 eV or more for holes, were 0.5 eV too low on average. About a fifth of the library was added after this comparison: most of its magnets, ordered alloys and semimetals, every crystal of over 24 atoms, and those with Pr, Nd or a noble gas. Eleven electron barriers with those metals, seven of them Cr's, were then 0.77 eV off, or 0.43 without Cr on BN, which was 2.2 eV too low. Three more were stopped unfinished.", "properties": {"electron barrier": {"bar": "missed, with an error in a change of substrate of 0.63 eV, against a bar of 0.40 and 1.31 for predicting no change", "least_change_taken_as_resolved": "0.65 eV"}, "hole barrier": {"bar": "missed, with an error in a change of substrate of 0.80 eV, against a bar of 0.40 and 1.71 for predicting no change", "least_change_taken_as_resolved": "0.8 eV"}}, "failed": {"a barrier's change between two metals on one substrate": "an error of 0.44 eV, against a bar of 0.40 and 0.38 for predicting no change", "work of separation": "an error in a change of 1.04 J/m², against a bar of 0.45 and 0.54 for predicting no change"}}, "known_limit": "Against measurements of liquid metals on crystals with a gap, this method's works of separation did worse than predicting no change. They are those of ideal, clean faces, and can be many times the measured ones, above all on diamond, SiC and nitrides.", "warnings": ["Only those faces of Mg₄Nb₂O₉ that have small cells were tried, so it may have one of lower energy.", "Nothing tests whether the two crystals would react, or whether this interface could be grown. Other faces, endings or oxygen contents can give very different values."], "caution": "Some of these results are doubtful; see the notes after them.", "substrate": {"formula": "Mg4Nb2O9", "space_group": "P-3c1", "lattice_lengths_A": [5.138, 5.138, 13.939], "face": "(0001)", "cells_in_the_ending": 1, "outer_planes_before_relaxing": "Mg, O₃ at 0.9 Å, Nb at 1.7 Å, Mg at 2.4 Å", "hse06_gap_eV": 5.25, "r2scan_rvv10_gap_without_spin_orbit_coupling_eV": 4.14, "spin_orbit_coupling_included": true, "bare_ionisation_energy_eV": 6.45, "bare_electron_affinity_eV": 1.2}, "film": {"formula": "As", "space_group": "R-3m", "lattice_lengths_A": [3.765, 3.765, 10.711], "face": "(0001)", "cells_in_the_ending": 1, "outer_planes_before_relaxing": "As, As at 1.3 Å", "note": "The lattice lengths are the unstrained crystal's, and the bare levels the strained film's.", "bare_work_function_eV": 4.74}, "fit": "7 cells of As(0001) on 4 of Mg₄Nb₂O₉(0001), with [5-4-10] along [11-20], in 91.4 Å² and 236 atoms; the film is strained by +3.1% and +3.1% in the plane and −6.2% along its normal", "values": {"electron_barrier_eV": 3.05, "hole_barrier_eV": 2.2, "work_of_separation_J_per_m2": 0.43, "shortest_distance_across_A": 2.82, "interface_dipole_eV": 0.49}, "standard_errors": {}, "definitions": {"electron_barrier_eV": "The substrate's conduction edge less the Fermi level.", "hole_barrier_eV": "The Fermi level less the substrate's valence edge.", "work_of_separation_J_per_m2": "The energy to part the interface into two relaxed slabs, with the film still strained.", "shortest_distance_across_A": "The shortest distance between an atom of the substrate and one of the film.", "interface_dipole_eV": "How far joining raises the film's levels against the substrate's, from where a common vacuum level puts them."}, "search": ["the learned potential PET-MAD, with D3's dispersion, relaxed 32 placings, and has a work of separation of 0.48 J/m² for this one", "Mg₄Nb₂O₉ ends, before relaxing and in one cell of its face, in Mg, O₃ at 0.9 Å, Nb at 1.7 Å, Mg at 2.4 Å", "As ends, before relaxing and in one cell of its face, in As, As at 1.3 Å"], "other_endings": [], "bonding": "shortest distance across 2.82 Å (As–Mg, the film's atom first); contacts within 1.17 times their covalent radii and 0.7 Å of both atoms' shortest: As–Mg 3.3 per nm² at 2.82–2.83 Å", "structure": {"cell_A": [[10.276, 0.0, 0.0], [-5.138, 8.899, 0.0], [0.0, 0.0, 48.0]], "symbols": "Mg O O O Nb Mg O O O Mg Nb O O O Mg Mg O O O Nb Mg O O O Mg Nb O O O Mg Mg O O O Nb Mg O O O Mg Nb O O O Mg Mg O O O Nb Mg O O O Mg Nb O O O Mg Mg O O O Nb Mg O O O Mg Nb O O O Mg Mg O O O Nb Mg O O O Mg Nb O O O Mg Mg O O O Nb Mg O O O Mg Nb O O O Mg Mg O O O Nb Mg O O O Mg Nb O O O Mg Mg O O O Nb Mg O O O Mg Nb O O O Mg Mg O O O Nb Mg O O O Mg Nb O O O Mg Mg O O O Nb Mg O O O Mg Nb O O O Mg Mg O O O Nb Mg O O O Mg Nb O O O Mg As As As As As As As As As As As As As As As As As As As As As As As As As As As As As As As As As As As As As As As As As As As As As As As As As As As As As As As As", "substrate_atoms": 180, "positions_from_the_learned_potential_A": [[-0.0, 2.96, 7.29], [4.18, 1.39, 7.63], [1.68, 0.13, 7.63], [1.84, 2.92, 7.64], [5.14, 8.9, 8.45], [2.57, 1.48, 9.02], [-1.81, 3.15, 9.95], [0.74, 1.3, 9.95], [-1.51, 8.89, 9.95], [-0.0, 2.97, 10.81], [5.14, 8.9, 11.46], [1.6, 3.03, 12.27], [-0.85, 4.32, 12.27], [-0.75, 1.55, 12.27], [2.57, 1.48, 13.22], [-0.0, 2.97, 13.67], [0.97, 1.42, 14.62], [3.42, 0.13, 14.62], [3.32, 2.9, 14.62], [0.0, 0.0, 15.42], [2.57, 1.48, 16.11], [-0.75, 1.29, 16.93], [1.82, 3.16, 16.93], [1.49, 0.0, 16.93], [-0.0, 2.97, 17.75], [0.0, 0.0, 18.44], [-1.6, 3.03, 19.24], [0.85, 4.32, 19.24], [0.75, 1.55, 19.24], [2.57, 1.48, 20.19], [-0.0, 2.97, 20.64], [4.17, 1.42, 21.59], [1.72, 0.13, 21.59], [1.82, 2.9, 21.59], [5.14, 8.9, 22.4], [2.57, 1.48, 23.07], [-1.81, 3.16, 23.91], [0.74, 1.31, 23.88], [-1.5, 8.89, 23.91], [0.0, 2.98, 24.86], [10.27, 0.0, 25.38], [1.65, 3.03, 26.23], [-0.89, 4.35, 26.24], [-0.72, 1.53, 26.17], [2.55, 1.44, 26.75], [-2.57, 7.41, 7.29], [1.61, 5.84, 7.63], [-0.89, 4.58, 7.63], [-0.73, 7.37, 7.64], [7.71, 4.45, 8.45], [-0.0, 5.93, 9.02], [-4.38, 7.6, 9.95], [-1.83, 5.75, 9.95], [1.06, 4.44, 9.95], [-2.57, 7.42, 10.81], [7.71, 4.45, 11.46], [-0.97, 7.48, 12.27], [-3.42, 8.77, 12.27], [-3.32, 6.0, 12.27], [-0.0, 5.93, 13.22], [-2.57, 7.42, 13.67], [-1.6, 5.87, 14.62], [0.85, 4.58, 14.62], [0.75, 7.35, 14.62], [-2.57, 4.45, 15.42], [-0.0, 5.93, 16.11], [6.96, 5.74, 16.93], [-0.75, 7.61, 16.93], [-1.08, 4.45, 16.93], [-2.57, 7.42, 17.75], [-2.57, 4.45, 18.44], [-4.17, 7.48, 19.24], [-1.72, 8.77, 19.24], [-1.82, 6.0, 19.24], [-0.0, 5.93, 20.19], [-2.57, 7.42, 20.64], [1.6, 5.87, 21.59], [-0.85, 4.58, 21.59], [-0.75, 7.35, 21.59], [7.71, 4.45, 22.41], [-0.0, 5.93, 23.08], [-4.38, 7.6, 23.88], [-1.83, 5.75, 23.91], [1.07, 4.44, 23.91], [-2.57, 7.41, 24.86], [7.7, 4.45, 25.42], [-0.93, 7.49, 26.23], [-3.46, 8.76, 26.17], [-3.35, 5.96, 26.22], [0.0, 5.94, 26.8], [5.14, 2.96, 7.29], [9.32, 1.39, 7.63], [6.82, 0.13, 7.63], [6.98, 2.92, 7.64], [-0.0, 8.9, 8.45], [7.71, 1.48, 9.02], [3.32, 3.15, 9.95], [5.88, 1.3, 9.95], [3.63, 8.89, 9.95], [5.14, 2.97, 10.81], [0.0, 8.9, 11.46], [6.74, 3.03, 12.27], [4.28, 4.32, 12.27], [4.39, 1.55, 12.27], [7.71, 1.48, 13.22], [5.14, 2.97, 13.67], [6.11, 1.42, 14.62], [8.56, 0.13, 14.62], [8.45, 2.9, 14.62], [5.14, 0.0, 15.42], [7.71, 1.48, 16.11], [4.39, 1.29, 16.93], [6.96, 3.16, 16.93], [6.63, 0.0, 16.93], [5.14, 2.97, 17.75], [5.14, 0.0, 18.44], [3.54, 3.03, 19.24], [5.99, 4.32, 19.24], [5.88, 1.55, 19.24], [7.71, 1.48, 20.19], [5.14, 2.97, 20.64], [9.31, 1.42, 21.59], [6.85, 0.13, 21.59], [6.96, 2.9, 21.59], [0.0, 8.9, 22.41], [7.7, 1.49, 23.07], [3.33, 3.16, 23.91], [5.87, 1.31, 23.91], [3.63, 8.89, 23.88], [5.14, 2.97, 24.88], [5.14, 0.0, 25.42], [6.78, 3.04, 26.23], [4.25, 4.35, 26.23], [4.38, 1.51, 26.23], [7.75, 1.49, 26.75], [2.57, 7.41, 7.29], [6.75, 5.84, 7.63], [4.25, 4.58, 7.63], [4.41, 7.37, 7.64], [2.57, 4.45, 8.45], [5.14, 5.93, 9.02], [0.76, 7.6, 9.95], [3.31, 5.75, 9.95], [6.2, 4.44, 9.95], [2.57, 7.42, 10.81], [2.57, 4.45, 11.46], [4.17, 7.48, 12.27], [1.72, 8.77, 12.27], [1.82, 6.0, 12.27], [5.14, 5.93, 13.22], [2.57, 7.42, 13.67], [3.54, 5.87, 14.62], [5.99, 4.58, 14.62], [5.88, 7.35, 14.62], [2.57, 4.45, 15.42], [5.14, 5.93, 16.11], [1.82, 5.74, 16.93], [4.39, 7.61, 16.93], [4.06, 4.45, 16.93], [2.57, 7.42, 17.75], [2.57, 4.45, 18.44], [0.97, 7.48, 19.24], [3.42, 8.77, 19.24], [3.32, 6.0, 19.24], [5.14, 5.93, 20.19], [2.57, 7.42, 20.64], [6.74, 5.87, 21.59], [4.28, 4.58, 21.59], [4.39, 7.35, 21.59], [2.57, 4.45, 22.41], [5.14, 5.93, 23.07], [0.75, 7.61, 23.91], [3.31, 5.75, 23.91], [6.21, 4.44, 23.91], [2.56, 7.42, 24.86], [2.57, 4.45, 25.42], [4.17, 7.52, 26.17], [1.69, 8.82, 26.23], [1.82, 5.96, 26.23], [5.1, 5.97, 26.75], [4.39, 0.84, 40.71], [5.12, 2.95, 39.46], [5.85, 5.08, 37.3], [4.38, 0.84, 36.07], [5.12, 2.96, 33.95], [5.85, 5.08, 32.72], [4.42, 0.86, 30.6], [5.12, 2.96, 29.31], [-3.69, 7.19, 40.71], [2.19, 0.41, 39.46], [2.92, 2.54, 37.3], [-3.69, 7.2, 36.07], [2.18, 0.42, 33.95], [2.91, 2.53, 32.71], [-3.63, 7.22, 30.55], [2.23, 0.51, 29.38], [0.72, 2.11, 40.71], [1.45, 4.23, 39.46], [2.18, 6.35, 37.3], [0.71, 2.11, 36.07], [1.45, 4.23, 33.95], [2.18, 6.34, 32.72], [0.68, 2.16, 30.55], [1.41, 4.29, 29.35], [3.65, 4.65, 40.71], [4.39, 6.77, 39.46], [5.12, 8.89, 37.3], [3.65, 4.65, 36.07], [4.38, 6.77, 33.95], [5.12, 8.89, 32.72], [3.65, 4.62, 30.6], [4.44, 6.69, 29.38], [2.92, 8.46, 40.71], [8.79, 1.68, 39.46], [-0.75, 3.81, 37.3], [2.91, 8.47, 36.07], [8.79, 1.69, 33.95], [-0.76, 3.81, 32.72], [2.9, 8.42, 30.54], [8.68, 1.69, 29.38], [7.32, 3.38, 40.71], [-2.22, 5.5, 39.46], [-1.49, 7.62, 37.3], [7.32, 3.38, 36.07], [-2.22, 5.5, 33.95], [-1.48, 7.62, 32.72], [7.28, 3.41, 30.6], [-2.16, 5.51, 29.35], [-0.02, 5.92, 40.71], [0.72, 8.04, 39.46], [6.59, 1.26, 37.3], [-0.02, 5.93, 36.07], [0.71, 8.04, 33.95], [6.59, 1.26, 32.71], [-0.02, 5.93, 30.69], [0.69, 7.99, 29.35]], "relaxed_positions_A": [[-0.0, 2.96, 7.29], [4.18, 1.39, 7.63], [1.68, 0.13, 7.63], [1.84, 2.92, 7.64], [5.14, 8.9, 8.45], [2.57, 1.48, 9.02], [-1.81, 3.15, 9.95], [0.74, 1.3, 9.95], [-1.51, 8.89, 9.95], [-0.0, 2.97, 10.81], [5.14, 8.9, 11.46], [1.6, 3.03, 12.27], [-0.85, 4.32, 12.27], [-0.75, 1.55, 12.27], [2.57, 1.48, 13.22], [0.0, 2.97, 13.67], [0.97, 1.42, 14.62], [3.42, 0.13, 14.62], [3.32, 2.9, 14.62], [0.0, 0.0, 15.42], [2.57, 1.48, 16.11], [-0.75, 1.29, 16.93], [1.82, 3.16, 16.93], [1.49, 0.0, 16.93], [0.0, 2.97, 17.75], [0.0, 0.0, 18.44], [-1.6, 3.03, 19.24], [0.85, 4.32, 19.24], [0.75, 1.55, 19.24], [2.57, 1.48, 20.19], [0.0, 2.97, 20.64], [4.17, 1.42, 21.59], [1.72, 0.13, 21.59], [1.82, 2.9, 21.59], [5.14, 8.9, 22.39], [2.55, 1.48, 23.06], [-1.83, 3.15, 23.9], [0.74, 1.32, 23.88], [-1.5, 8.91, 23.9], [0.0, 2.96, 24.86], [10.27, 0.0, 25.36], [1.65, 3.03, 26.22], [-0.89, 4.35, 26.21], [-0.7, 1.53, 26.18], [2.53, 1.43, 26.73], [-2.57, 7.41, 7.29], [1.61, 5.84, 7.63], [-0.89, 4.58, 7.63], [-0.73, 7.37, 7.64], [7.71, 4.45, 8.45], [-0.0, 5.93, 9.02], [-4.38, 7.6, 9.95], [-1.83, 5.75, 9.95], [1.06, 4.44, 9.95], [-2.57, 7.42, 10.81], [7.71, 4.45, 11.46], [-0.97, 7.48, 12.27], [-3.42, 8.77, 12.27], [-3.32, 6.0, 12.27], [0.0, 5.93, 13.22], [-2.57, 7.42, 13.67], [-1.6, 5.87, 14.62], [0.85, 4.58, 14.62], [0.75, 7.35, 14.62], [-2.57, 4.45, 15.42], [0.0, 5.93, 16.11], [6.96, 5.74, 16.93], [-0.75, 7.61, 16.93], [-1.08, 4.45, 16.93], [-2.57, 7.42, 17.75], [-2.57, 4.45, 18.44], [-4.17, 7.48, 19.24], [-1.72, 8.77, 19.24], [-1.82, 6.0, 19.24], [0.0, 5.93, 20.19], [-2.57, 7.42, 20.64], [1.6, 5.87, 21.59], [-0.85, 4.58, 21.59], [-0.75, 7.35, 21.59], [7.7, 4.43, 22.42], [-0.0, 5.93, 22.88], [-4.37, 7.6, 23.88], [-1.7, 5.76, 23.99], [1.0, 4.54, 23.99], [-2.58, 7.42, 24.86], [7.69, 4.42, 25.46], [-0.93, 7.5, 26.2], [-3.47, 8.74, 26.18], [-3.34, 5.95, 26.22], [-0.0, 5.93, 25.5], [5.14, 2.96, 7.29], [9.32, 1.39, 7.63], [6.82, 0.13, 7.63], [6.98, 2.92, 7.64], [-0.0, 8.9, 8.45], [7.71, 1.48, 9.02], [3.32, 3.15, 9.95], [5.88, 1.3, 9.95], [3.63, 8.89, 9.95], [5.14, 2.97, 10.81], [0.0, 8.9, 11.46], [6.74, 3.03, 12.27], [4.28, 4.32, 12.27], [4.39, 1.55, 12.27], [7.71, 1.48, 13.22], [5.14, 2.97, 13.67], [6.11, 1.42, 14.62], [8.56, 0.13, 14.62], [8.45, 2.9, 14.62], [5.14, 0.0, 15.42], [7.71, 1.48, 16.11], [4.39, 1.29, 16.93], [6.96, 3.16, 16.93], [6.63, 0.0, 16.93], [5.14, 2.97, 17.75], [5.14, 0.0, 18.44], [3.54, 3.03, 19.24], [5.99, 4.32, 19.24], [5.88, 1.55, 19.24], [7.71, 1.48, 20.19], [5.14, 2.97, 20.64], [9.31, 1.42, 21.59], [6.85, 0.13, 21.59], [6.96, 2.9, 21.59], [-0.01, 8.92, 22.42], [7.71, 1.47, 23.06], [3.3, 3.16, 23.91], [5.89, 1.28, 23.91], [3.63, 8.88, 23.88], [5.14, 2.97, 24.89], [5.12, 0.03, 25.46], [6.77, 3.01, 26.26], [4.28, 4.35, 26.26], [4.36, 1.53, 26.26], [7.77, 1.47, 26.73], [2.57, 7.41, 7.29], [6.75, 5.84, 7.63], [4.25, 4.58, 7.63], [4.41, 7.37, 7.64], [2.57, 4.45, 8.45], [5.14, 5.93, 9.02], [0.76, 7.6, 9.95], [3.31, 5.75, 9.95], [6.2, 4.44, 9.95], [2.57, 7.42, 10.81], [2.57, 4.45, 11.46], [4.17, 7.48, 12.27], [1.72, 8.77, 12.27], [1.82, 6.0, 12.27], [5.14, 5.93, 13.22], [2.57, 7.42, 13.67], [3.54, 5.87, 14.62], [5.99, 4.58, 14.62], [5.88, 7.35, 14.62], [2.57, 4.45, 15.42], [5.14, 5.93, 16.11], [1.82, 5.74, 16.93], [4.39, 7.61, 16.93], [4.06, 4.45, 16.93], [2.57, 7.42, 17.75], [2.57, 4.45, 18.44], [0.97, 7.48, 19.24], [3.42, 8.77, 19.24], [3.32, 6.0, 19.24], [5.14, 5.93, 20.19], [2.57, 7.42, 20.64], [6.74, 5.87, 21.59], [4.28, 4.58, 21.59], [4.39, 7.35, 21.59], [2.59, 4.45, 22.42], [5.15, 5.95, 23.06], [0.71, 7.49, 23.99], [3.33, 5.74, 23.9], [6.22, 4.46, 23.91], [2.58, 7.42, 24.86], [2.6, 4.45, 25.46], [4.16, 7.53, 26.18], [1.69, 8.82, 26.22], [1.82, 5.95, 26.21], [5.11, 5.99, 26.73], [4.4, 0.86, 40.72], [5.13, 2.97, 39.47], [5.86, 5.1, 37.31], [4.39, 0.86, 36.07], [5.13, 2.98, 33.96], [5.87, 5.11, 32.72], [4.44, 0.84, 30.56], [5.12, 2.96, 29.24], [-3.68, 7.21, 40.72], [2.2, 0.43, 39.47], [2.93, 2.55, 37.31], [-3.68, 7.22, 36.07], [2.19, 0.43, 33.96], [2.93, 2.56, 32.72], [-3.65, 7.16, 30.55], [2.22, 0.46, 29.37], [0.73, 2.13, 40.72], [1.46, 4.24, 39.47], [2.19, 6.37, 37.31], [0.72, 2.13, 36.07], [1.46, 4.25, 33.96], [2.2, 6.37, 32.72], [0.72, 2.15, 30.54], [1.44, 4.24, 29.21], [3.66, 4.67, 40.72], [4.4, 6.79, 39.47], [5.13, 8.91, 37.31], [3.66, 4.67, 36.07], [4.39, 6.79, 33.96], [5.13, 8.92, 32.72], [3.63, 4.6, 30.55], [4.41, 6.72, 29.37], [2.93, 8.48, 40.72], [8.8, 1.7, 39.47], [-0.74, 3.83, 37.31], [2.92, 8.49, 36.07], [8.8, 1.71, 33.96], [-0.74, 3.84, 32.72], [2.87, 8.44, 30.54], [8.74, 1.69, 29.37], [7.33, 3.4, 40.72], [-2.21, 5.52, 39.47], [-1.48, 7.64, 37.31], [7.33, 3.4, 36.07], [-2.21, 5.52, 33.96], [-1.47, 7.65, 32.72], [7.29, 3.41, 30.56], [-2.21, 5.49, 29.21], [-0.01, 5.94, 40.72], [0.73, 8.06, 39.47], [6.6, 1.28, 37.31], [-0.01, 5.94, 36.07], [0.72, 8.06, 33.96], [6.6, 1.29, 32.72], [-0.02, 5.92, 30.5], [0.71, 8.03, 29.21]], "largest_force_eV_per_A": 0.06}, "notes_on_the_results": {"warnings": ["The joined cell has rearranged, moving an atom of Mg in Mg₄Nb₂O₉ by 1.7 Å, and another search could end elsewhere."]}, "run_times": ["structure search with the learned potential PET-MAD and D3 (236 atoms): 498 s on 16 vCPUs (AMD EPYC).", "r²SCAN+rVV10 potentials and edges of a bulk crystal in our DFT code (30 atoms): 8 s on 16 vCPUs (AMD EPYC).", "HSE06 band edges of a bulk crystal in our DFT code (30 atoms): 11 s on 60 vCPUs (AMD EPYC).", "r²SCAN+rVV10 relaxation of a slab in our DFT code, 3 runs (56 to 236 atoms): 46 to 1,269 s each on 16 vCPUs (AMD EPYC, Intel Xeon).", "r²SCAN+rVV10 single point of a slab in our DFT code (236 atoms): 397 s on 60 vCPUs (AMD EPYC).", "r²SCAN+rVV10 single point of a slab in our DFT code, 2 runs (56 to 180 atoms): 80 to 318 s each on 16 vCPUs (AMD EPYC, Intel Xeon)."]}